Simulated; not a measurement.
{"formula": "RbAu2F7", "space_group": "C2/c", "property": "effective masses", "method": {"name": "r²SCAN without spin–orbit coupling or phonons, as the bare bands' conductivity masses, averaged over each edge's carriers at 300 K", "program": "The DFT code and BoltzTraP2 26.3.1"}, "notes": ["A carrier's mass is the harmonic mean over directions.", "The distance to the next band is the least at one k-point, among the states within 0.1 eV of the edge.", "Spin–orbit coupling on its heavy atoms can change the masses markedly.", "Values are capped at 50 mₑ. A heavier mass is only rough, and the interpolation's noise can make it far too light.", "Coordinates of k are in the reciprocal axes of the conventional cell.", "The remaining notes are on the crystal's structure and ground state.", "In our tests on compounds of Rh, Ir, Pd, Pt or Au with oxygen or a halogen, the gap in r²SCAN was typically 30 to 50% narrower than HSE06's, which may itself be too wide.", "With spin–orbit coupling a gap in r²SCAN is usually too narrow, so it needn't be nearer the real one than the gap without."], "caution": "Some of these results are doubtful; see the notes after them.", "structure": {"cell": {"a": 11.186, "b": 10.187, "c": 7.46, "beta": 124.69}, "sites": [["Rb", "4e", 0, 0.1895, 0.25], ["Au", "8f", 0.1876, 0.3962, 0.8476], ["F", "4e", 0, 0.693, 0.25], ["F", "8f", 0.1292, 0.0296, 0.055], ["F", "8f", 0.1389, 0.4522, 0.4475], ["F", "8f", 0.2375, 0.2432, 0.7499]], "relaxed_in": "r²SCAN", "starting_structure": "a guess, made by putting other elements into another crystal's structure, and relaxing or resizing it with learned potentials"}, "values": {"electron_mass_mₑ": 3.0, "electron_masses_by_direction_mₑ": {"at 17° from the normal to the bc plane": 1.1, "at 17° from c": 24, "along b": "over 50"}, "electron_density_of_states_mass_mₑ": 11, "effective_density_of_conduction_states_at_300_K_per_cm3": 9e+20, "conduction_bottom_at": "zone-boundary point k = (0.5, 0.5, 0)", "distance_to_the_next_conduction_band_eV": 0.06, "hole_mass_mₑ": 4.9, "hole_masses_by_direction_mₑ": {"at 10° from c": 3.5, "along b": 4.0, "at 10° from the normal to the bc plane": 13}, "hole_density_of_states_mass_mₑ": 4.9, "effective_density_of_valence_states_at_300_K_per_cm3": 2.7e+20, "valence_top_at": "Γ", "distance_to_the_next_valence_band_eV": 0.11}, "ground_state": {"method": "r²SCAN", "program": "dft", "energy_above_hull_meV_per_atom": 2, "magnetic_order": "none"}, "notes_on_the_results": {"notes": ["Electrons, whose edge lies at the zone-boundary point k = (0.5, 0.5, 0): 1.06 mₑ at 17° from the normal to the bc plane, 24.4 at 17° from c and over 330 along b, with a harmonic mean of 3.03. Their density-of-states mass, with all bands and valleys, is 10.9 mₑ. At the edge's own wavevector, the next band lies 0.30 eV higher. Among the states within 0.1 eV of the edge, that vertical distance falls to about 0.06 eV."], "on_the_method": {"known_error": "We have no test on bands as narrow as its electrons' and holes', whose masses depend strongly on the functional, and whose real carriers often hop as small polarons."}}, "run_times": {"this_property": ["r²SCAN single point with band energies, 6 runs (20 atoms, 3×3×3 k-mesh): from 9 s (bands at 224 k-points) to 44 s (bands at 289 k-points) on 16 vCPUs, summing to 1.8 min.", "r²SCAN single point with band energies (20 atoms, 3×3×3 k-mesh, bands at 1 k-point): 20 s on 4 vCPUs (Intel Xeon).", "BoltzTraP2, band interpolation and Boltzmann transport (20 atoms, 10 bands, 783 irreducible k-points): 33 s on 4 vCPUs (AMD EPYC).", "Together these used 33 vCPU-minutes."]}}